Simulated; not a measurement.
{"property": "nucleation of a metal on a surface: a small cluster, flat against heaped", "metal": "Ag", "atoms": 5, "substrate": "bare TiN(111), ending in Ti", "series": ["Ag clusters on bare TiN(111), ending in Ti, by the number of atoms", "Clusters of 5 atoms on bare TiN(111), ending in Ti, by the metal", "Clusters of 5 Ag atoms, by the substrate"], "slab": "The slab was cut from the bulk crystal, with 7 atomic layers, of which 4 are Ti. The lowest 3 are held at the bulk's places. A held layer of O covers its back. Its cell has 96 atoms. This slab's lowest state is magnetic in r²SCAN+rVV10, and more weakly so in RPBE, which wasn't checked against a measurement.", "method": "Plane-wave PAW DFT, with a dipole correction, a 3×3 k-mesh and 0.15 eV of Gaussian smearing, from which the energies are extrapolated to none. PBEsol (cutoff 510 eV) chose the structures. r²SCAN+rVV10 (570 eV) and RPBE (510 eV) relaxed those again wherever they give a value, with no wider search. All are on r²SCAN+rVV10's lattice. In the DFT code each final energy had a search for lower electronic states with collinear spins, which doesn't try every magnetic order. There is no spin–orbit, zero-point or thermal term, and no vibrations were calculated. The free atom is in each method's lowest state, which needn't be the real atom's.", "search": "The learned potentials PET-MAD-S v1.6.0 and PET-OMat-S v1.0.0 (with D3) and a third one relaxed 470 random, grown and altered starts, and any that split or came within 4.3 Å of its periodic image was dropped. PBEsol at 450 eV on a 2×2 k-mesh shifted off Γ began to relax 21 of their low structures, and went on with 7, of which 3 had the full settings. A potential also chose some of the relaxations' steps, but every structure here ends on DFT's own forces (at most 0.06 eV/Å, or 0.08 in the other relaxed methods).", "definitions": "A cluster is heaped if an atom sits on top of others, or stands over 1.2 Å above one and clearly further from the slab, so an upright one counts. Any other is called flat, and can be tilted, puckered or even three-dimensional. Either may be a saddle. One under which a bond of the slab has parted counts apart, as reacted. Reactions, alloying and defects weren't searched for. But for their difference, the energies are of the lower of flat and heaped, and a positive binding is a gain.", "known_errors": "This method missed our own marks against measurements. In r²SCAN+rVV10, dimers' binding on metals had a median error of 47% (0.09 eV; always guessing the measured median gives 34%), too strong in 6 of 14, with the right sign in 10 of 11 changes over 0.1 eV. Lone atoms' binding, nearly all on metals, had a median error of 26% (0.53 eV; always guessing the measured median gives 15%), too strong in 21 of 26, with the right sign in 48 of 62 changes over 0.1 eV. Whether the flat cluster of six is the lower gave the observed wetting in 50 of 59 pairs, and wrongly said 'wets' in 9 and 'does not wet' in 0, while guessing that metals alone are wetted gets 50. No nitride, silica or passivated face was among these. A search of twice the effort from another seed, on 25 random pairs of this sort, ended over 0.1 eV lower for 8 of 129 structures and as much higher for 1 (by at most 1.2 eV, or 11% of that one's binding against free atoms). It found 6 forms that the first hadn't, and missed 3. With a denser mesh (and a metal one layer thicker) or a wider sheet, the binding per atom of 12 clusters of four against free atoms moved by at most 0.09 eV (2%). Heaped less flat moved by at most 0.11 eV (10% of its mean size), but for one case whose new search missed the lowest heap, by 2.0 eV.", "doubts": ["Some of these results are doubtful; see the notes after them."], "energies_eV": {"heaped less flat, for the whole cluster (positive if flat is lower)": {"PBEsol": 1.12, "r²SCAN+rVV10": 1.04, "RPBE": 0.85}, "binding per atom, against lone adatoms": {"PBEsol": 0.15, "r²SCAN+rVV10": 0.18, "RPBE": 0.02}, "binding of the last atom, against a lone adatom": {"PBEsol": 0.24, "r²SCAN+rVV10": 0.27, "RPBE": 0.03}, "energy per atom over the bulk metal": {"PBEsol": -0.34, "r²SCAN+rVV10": -0.24, "RPBE": -0.5}, "binding per atom, against free atoms": {"PBEsol": 3.42, "r²SCAN+rVV10": 3.41, "RPBE": 2.52}, "binding against two clusters, of 3 and 2 atoms": {"PBEsol": 0.28, "r²SCAN+rVV10": 0.3, "RPBE": -0.04}}, "agreement_on_the_sign": {"heaped less flat, for the whole cluster (positive if flat is lower)": "all 3 methods agree", "binding per atom, against lone adatoms": "too close to tell, as a value is within 0.04 eV of zero"}, "structures_in_PBEsol": {"surface_cell_ang": [[10.35, 0.0], [-5.17, 8.96]], "flat": {"shape": "planar", "raised_atoms": 0, "distances_between_neighbours_ang": [2.91, 2.91, 2.91, 2.91, 2.93, 2.94, 2.95], "each_atom's_nearest_in_the_slab_ang": ["Ti 2.79, Ti 2.80, Ti 2.80", "Ti 2.72, Ti 2.74, Ti 2.80", "Ti 2.73, Ti 2.78, Ti 2.80", "Ti 2.73, Ti 2.78, Ti 2.80", "Ti 2.72, Ti 2.74, Ti 2.80"], "heights_over_the_clean_slab's_highest_atom_but_H_ang": [2.18, 2.12, 2.16, 2.16, 2.12], "largest_move_of_a_slab_atom_but_H_ang": 0.03, "bader_charge_e": -2.75, "atoms'_Hirshfeld_moments_muB": [0.0, 0.0, 0.0, 0.0, 0.0], "moment_of_the_cell_muB": 2.5, "work_function_eV": 3.9, "binding_within_the_cluster_lifted_off_and_frozen_eV": 6.63, "binding_of_that_frozen_cluster_to_the_slab_eV": 10.49, "distance_to_its_periodic_image_ang": 5.3, "atoms_from_its_middle_ang": ["Ag -0.52 0.90 0.03", "Ag -3.02 -0.59 -0.03", "Ag -0.51 -2.05 0.01", "Ag 2.03 -0.59 0.01", "Ag 2.02 2.32 -0.03"], "nearest_slab_atoms_ang": ["Ti -2.24 0.89 -2.17", "Ti 0.35 2.39 -2.17", "Ti 0.35 -0.61 -2.15", "Ti -2.24 -2.11 -2.16", "Ti 2.95 0.88 -2.16", "Ti 2.95 3.89 -2.15", "Ti -4.84 -0.61 -2.15", "Ti 0.36 -3.60 -2.16", "Ti 2.94 -2.11 -2.16"]}, "heaped": {"shape": "three-dimensional", "raised_atoms": 1, "distances_between_neighbours_ang": [2.76, 2.76, 2.76, 2.76, 2.94, 2.94, 3.05, 3.05], "each_atom's_nearest_in_the_slab_ang": ["Ti 2.68, Ti 2.82, Ti 2.83", "Ti 2.67, Ti 2.83, Ti 2.84", "Ti 2.67, Ti 2.83, Ti 2.84", "Ti 2.68, Ti 2.82, Ti 2.83", "Ti 4.24"], "heights_over_the_clean_slab's_highest_atom_but_H_ang": [2.16, 2.16, 2.16, 2.16, 3.93], "largest_move_of_a_slab_atom_but_H_ang": 0.04, "bader_charge_e": -2.31, "atoms'_Hirshfeld_moments_muB": [0.0, 0.0, 0.0, 0.0, 0.0], "moment_of_the_cell_muB": 3.8, "work_function_eV": 4.21, "binding_within_the_cluster_lifted_off_and_frozen_eV": 6.39, "binding_of_that_frozen_cluster_to_the_slab_eV": 9.61, "distance_to_its_periodic_image_ang": 6.4, "atoms_from_its_middle_ang": ["Ag -1.52 1.47 -0.36", "Ag 1.52 -1.47 -0.35", "Ag 1.52 1.47 -0.35", "Ag -1.52 -1.47 -0.36", "Ag 0.00 0.00 1.42"], "nearest_slab_atoms_ang": ["Ti 0.01 1.50 -2.55", "Ti 0.01 -1.50 -2.55", "Ti -2.58 0.00 -2.53", "Ti -2.57 -2.97 -2.51", "Ti -2.57 2.97 -2.51", "Ti 2.60 0.00 -2.52", "Ti 2.60 2.98 -2.51", "Ti 2.60 -2.98 -2.51", "N -1.72 -1.50 -3.64", "N -1.72 1.50 -3.64"]}}, "lone_adatom": {"binding_against_the_free_atom_eV": {"PBEsol": 3.27, "r²SCAN+rVV10": 3.23, "RPBE": 2.5}, "in_PBEsol": {"each_atom's_nearest_in_the_slab_ang": ["Ti 2.72, Ti 2.73, Ti 2.74"], "heights_over_the_clean_slab's_highest_atom_but_H_ang": [2.1], "largest_move_of_a_slab_atom_but_H_ang": 0.02, "bader_charge_e": -0.64, "atoms'_Hirshfeld_moments_muB": [0.1], "moment_of_the_cell_muB": 5.9, "work_function_eV": 4.33}}, "free_atom's_unpaired_electrons": {"PBEsol": 1.0, "r²SCAN+rVV10": 1.0, "RPBE": 1.0}, "bulk_metal_cohesive_energy_eV": {"PBEsol": 3.09, "r²SCAN+rVV10": 3.17, "RPBE": 2.02}, "clean_slab_in_PBEsol": {"work_function_eV": 4.6}, "other_runs": "Those of the lone adatom, the clean slab and the other references are in this pair's record of two atoms, and each smaller cluster's in its own.", "notes_on_the_results": {"doubts": ["With 4 Ag a learned potential gave a lower structure that came too near its periodic image, such as an endless chain, so a larger cell may hold a lower and longer shape.", "The program questioned the state or energy of the lone adatom in r²SCAN+rVV10 (unconfirmed_state), the lone adatom in RPBE (unconfirmed_state), the flat cluster of 4 in r²SCAN+rVV10 (unconfirmed_state), the flat cluster of 4 in RPBE (unconfirmed_state), the heaped cluster of 4 in PBEsol (unconfirmed_state), the heaped cluster of 4 in r²SCAN+rVV10 (unconfirmed_state), the flat cluster in r²SCAN+rVV10 (unconfirmed_state), the flat cluster in RPBE (unconfirmed_state) and the heaped cluster in r²SCAN+rVV10 (unconfirmed_state).", "The clean slab is magnetic in PBEsol, r²SCAN+rVV10 and RPBE, which may be an artefact, and the energies there include whatever of that magnetism the metal quenches."]}, "run_times": ["relaxations with a learned potential, and not DFT, 5 runs (101 atoms): 1 to 19 s each on one shared H100.", "search for a cluster's structures on the learned potential PET-MAD-S v1.6.0 (101 atoms): 292 s on 8 vCPUs (Intel Xeon).", "search for a cluster's structures on the learned potential PET-OMat-S v1.0.0 (101 atoms): 323 s on 8 vCPUs (Intel Xeon).", "PBEsol points of a first look at a cluster, in the DFT code, 7 runs (101 atoms): 96 to 475 s each on 16 vCPUs (AMD EPYC, Intel Xeon).", "PBEsol points of a first look at a cluster (first steps chosen on PET-OMat-S v1.0.0, corrected to them), in the DFT code, 8 runs (101 atoms): 118 to 388 s each on 16 vCPUs (AMD EPYC, Intel Xeon).", "PBEsol points of a first look at a cluster (first steps chosen on PET-MAD-S v1.6.0, corrected to them), in the DFT code, 6 runs (101 atoms): 106 to 725 s each on 16 vCPUs (AMD EPYC, Intel Xeon).", "PBEsol points that relax a cluster, in the DFT code, 3 runs (101 atoms): 118 to 669 s each on 16 vCPUs (Intel Xeon, Intel Xeon 6975P-C).", "PBEsol points that relax a cluster, with the search for lower states, in the DFT code, 2 runs (101 atoms): 372 to 657 s each on 32 vCPUs (AMD EPYC).", "PBEsol points that relax a cluster, with the search for lower states (first steps chosen on PET-OMat-S v1.0.0, corrected to them), in the DFT code (101 atoms): 413 s on 32 vCPUs (AMD EPYC).", "r²SCAN+rVV10 points that relax a cluster, with the search for lower states, in the DFT code (101 atoms): 1,456 s on 32 vCPUs (Intel Xeon).", "RPBE points that relax a cluster, with the search for lower states, in the DFT code (101 atoms): 695 s on 32 vCPUs (AMD EPYC).", "PBEsol single points of a cluster lifted off its slab, with the search for lower states, in the DFT code, 2 runs (5 atoms): 51 to 70 s each on 8 vCPUs (AMD EPYC 9755, Intel Xeon).", "r²SCAN+rVV10 points that relax a cluster, with the search for lower states (first steps chosen on PET-OMat-S v1.0.0, corrected to them), in the DFT code (101 atoms): 1,005 s on 32 vCPUs (AMD EPYC).", "RPBE points that relax a cluster, with the search for lower states (first steps chosen on PET-OMat-S v1.0.0, corrected to them), in the DFT code (101 atoms): 2,030 s on 32 vCPUs (AMD EPYC)."]}